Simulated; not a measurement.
{"series": "Diffusion of Ni in place of Al, with one Al vacancy, along grain boundaries of IrAl (CsCl type)", "what_changes": "the boundary", "about": "These values are gathered from the members' own records, and the series may have further members that aren't given here. A pair of members is compared in the methods that have both. The methods disagree on it if two put it in opposite orders, each by more than any stated margin, and it's otherwise too close to tell if one is within that margin. Signs are counted likewise. A percentage is null where the mean size is within the margin. Agreement between methods doesn't show that they're right.", "quantities": [{"quantity": "migration barrier in the easiest direction, in eV", "methods_and_checks": ["r²SCAN forms and saddles in the DFT code, from a learned potential's search, with the other methods as single points on those structures, scaled to their own lattices. They're at 0 K, with one defect in a small periodic cell. Each migration barrier counts from the lowest state in its own cell, so a boundary that binds the mover can have a higher one than the crystal and still carry more. A migration barrier leaves out the cost of forming the defect. Antisites weren't sought beside a guest, while one of the host's own defects stands for any small group that was found with that atom less or more. Too few measurements could be compared to pass or fail our migration barriers in conducting compounds. The mean error of r²SCAN was 1.56 eV for 3 loosely measured activation energies of guests in films of TiN (205% of their size, with all of ours too high). Such measurements disagree widely, and a film may have open gaps between its grains."], "members": [{"member": "Σ3 (112)[1-10] symmetric tilt boundary", "r²SCAN": 2.63, "PBEsol": 2.64, "RPBE": 2.37}, {"member": "Σ5 (310)[001] symmetric tilt boundary", "r²SCAN": 1.48, "RPBE": 1.41}, {"member": "Σ3 (111)[1-10] symmetric tilt boundary"}]}, {"quantity": "segregation energy of the lowest state, in eV (negative where it's bound)", "methods_and_checks": ["r²SCAN forms and saddles in the DFT code, from a learned potential's search, with the other methods as single points on those structures, scaled to their own lattices. They're at 0 K, with one defect in a small periodic cell. Each migration barrier counts from the lowest state in its own cell, so a boundary that binds the mover can have a higher one than the crystal and still carry more. A migration barrier leaves out the cost of forming the defect. Antisites weren't sought beside a guest, while one of the host's own defects stands for any small group that was found with that atom less or more. Too few measurements could be compared to pass or fail our migration barriers in conducting compounds. The mean error of r²SCAN was 1.56 eV for 3 loosely measured activation energies of guests in films of TiN (205% of their size, with all of ours too high). Such measurements disagree widely, and a film may have open gaps between its grains. The perfect crystal's energy, from which a segregation energy counts, is corrected to a cell of 432 sites, by r²SCAN's change there, in every method. "], "members": [{"member": "Σ3 (112)[1-10] symmetric tilt boundary", "r²SCAN": 0.35, "PBEsol": 0.32, "RPBE": 0.33}, {"member": "Σ5 (310)[001] symmetric tilt boundary"}, {"member": "Σ3 (111)[1-10] symmetric tilt boundary"}]}, {"quantity": "migration barrier in the easiest direction less the perfect crystal's, in eV", "methods_and_checks": ["r²SCAN forms and saddles in the DFT code, from a learned potential's search, with the other methods as single points on those structures, scaled to their own lattices. They're at 0 K, with one defect in a small periodic cell. Each migration barrier counts from the lowest state in its own cell, so a boundary that binds the mover can have a higher one than the crystal and still carry more. A migration barrier leaves out the cost of forming the defect. Antisites weren't sought beside a guest, while one of the host's own defects stands for any small group that was found with that atom less or more. Too few measurements could be compared to pass or fail our migration barriers in conducting compounds. The mean error of r²SCAN was 1.56 eV for 3 loosely measured activation energies of guests in films of TiN (205% of their size, with all of ours too high). Such measurements disagree widely, and a film may have open gaps between its grains."], "members": [{"member": "Σ3 (112)[1-10] symmetric tilt boundary", "r²SCAN": -0.17, "PBEsol": -0.38, "RPBE": -0.34}, {"member": "Σ5 (310)[001] symmetric tilt boundary", "r²SCAN": -1.33, "PBEsol": -1.42, "RPBE": -1.3}, {"member": "Σ3 (111)[1-10] symmetric tilt boundary"}]}, {"quantity": "activation energy of that mover's dilute flux in the easiest direction less the perfect crystal's, in eV (with the segregation energy counted)", "methods_and_checks": ["r²SCAN forms and saddles in the DFT code, from a learned potential's search, with the other methods as single points on those structures, scaled to their own lattices. They're at 0 K, with one defect in a small periodic cell. Each migration barrier counts from the lowest state in its own cell, so a boundary that binds the mover can have a higher one than the crystal and still carry more. A migration barrier leaves out the cost of forming the defect. Antisites weren't sought beside a guest, while one of the host's own defects stands for any small group that was found with that atom less or more. Too few measurements could be compared to pass or fail our migration barriers in conducting compounds. The mean error of r²SCAN was 1.56 eV for 3 loosely measured activation energies of guests in films of TiN (205% of their size, with all of ours too high). Such measurements disagree widely, and a film may have open gaps between its grains. The perfect crystal's energy, from which a segregation energy counts, is corrected to a cell of 432 sites, by r²SCAN's change there, in every method. "], "members": [{"member": "Σ3 (112)[1-10] symmetric tilt boundary", "r²SCAN": 0.18, "PBEsol": -0.06, "RPBE": -0.01}, {"member": "Σ5 (310)[001] symmetric tilt boundary"}, {"member": "Σ3 (111)[1-10] symmetric tilt boundary"}]}]}